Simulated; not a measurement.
{"material": "R3m GeTe(11-20) on I-42d ZnGeP₂(110)", "family": "junctions of semiconductors and insulators", "design": {"substrate": "ZnGeP2", "film": "GeTe", "fit": 1}, "method": "One abrupt interface between two stoichiometric slabs in vacuum, at 0 K, with the film strained to the substrate. Indices are on the axes of each space group's standard setting. Each crystal was relaxed beforehand in r²SCAN+rVV10 in VASP. The learned potential PET-MAD ranked its faces and endings, and with D3 chose the arrangement, and but for magnetic metals and some other magnets set the film's thinning and inner displacements and each slab's far face, which DFT holds as they are. r²SCAN+rVV10 in our DFT code (PAW, 480 eV, dipole correction) relaxed up to 6 Å on each side of the interface, and the same atoms of each slab alone, for up to three pairs of endings. The values are those of the pair with the highest work of separation less the cost of its two cuts, which is the potential's less what the bare slabs gain in DFT. Band edges are those of the unstrained bulk crystals in HSE06, plus any spin–orbit shift, lined up by the atoms' potentials in each slab's middle, and followed to the interface along any field there. The spin–orbit shifts of GeTe are HSE06's own, on that build. They're how far the whole zone's edges move, against the mean potential, when the coupling is turned on. The spin–orbit shifts of ZnGeP₂ are from r²SCAN in VASP.", "check_against_measurements": {"summary": "The valence offsets were compared with published measurements on 103 pairs, whatever face was measured, and the conduction offsets on 40, many of them derived from measured gaps. They were 0.91 and 0.93 eV off (root mean square). Half of the valence offsets were within 0.38 eV, but 19 missed by over 1 eV, and the worst by 3.9 eV. Sorted afterwards, those with a face that is said to be made neutral by a partly filled plane, or with a warning of a field, did no better than predicting no change, and those with a gap of over 6 eV were about 1.2 eV off. The work and the dipole are unchecked. About a fifth of the library was added after this comparison: most of its magnets, ordered alloys and semimetals, every crystal of over 24 atoms, and those with Pr, Nd or a noble gas.", "properties": {"valence offset": {"bar": "missed, with a mean error in a change of 0.92 eV, against a bar of 0.35 and 1.76 for predicting no change", "least_change_taken_as_resolved": "0.95 eV"}, "conduction offset": {"bar": "missed, with a mean error in a change of 0.70 eV, against a bar of 0.35 and 1.42 for predicting no change", "least_change_taken_as_resolved": "0.95 eV"}}}, "known_limit": "Our DFT code often warns that a k-mesh, which is shifted off Γ, lacks the crystal's symmetry. For 107 bulk crystals with that warning, the HSE06 gaps were within 0.1 eV of VASP's. Its effect on the slabs is untested.", "warnings": ["Nothing tests how far the two crystals would react in time, or whether this interface could be grown. Other faces, endings or oxygen contents can give very different values."], "caution": "Some of these results are doubtful; see the notes after them.", "substrate": {"formula": "ZnGeP2", "space_group": "I-42d", "lattice_lengths_A": [5.432, 5.432, 10.681], "face": "(110)", "cells_in_the_ending": 1, "outer_planes_before_relaxing": "ZnGeP₂, ZnGeP₂ at 1.9 Å", "on_the_relaxed_bare_face": "each element's outermost atom lies at a depth of 0.0 Å for P, 0.7 Å for Zn and 0.7 Å for Ge", "hse06_gap_eV": 1.86, "r2scan_rvv10_gap_without_spin_orbit_coupling_eV": 1.39, "spin_orbit_coupling_included": true, "bare_ionisation_energy_eV": 5.69, "bare_electron_affinity_eV": 3.83}, "film": {"formula": "GeTe", "space_group": "R3m", "lattice_lengths_A": [4.177, 4.177, 10.751], "face": "(11-20)", "cells_in_the_ending": 1, "outer_planes_before_relaxing": "GeTe, GeTe at 2.1 Å", "on_the_relaxed_bare_face": "each element's outermost atom lies at a depth of 0.0 Å for Te and 0.2 Å for Ge", "note": "The lattice lengths are the unstrained crystal's, and the bare levels the strained film's.", "hse06_gap_eV": 0.6, "r2scan_rvv10_gap_without_spin_orbit_coupling_eV": 0.55, "spin_orbit_coupling_included": true, "bare_ionisation_energy_eV": 4.69, "bare_electron_affinity_eV": 4.09}, "fit": "3 cells of GeTe(11-20) on 2 of ZnGeP₂(110), with [1-102] along [1-10], in 82.1 Å² and 162 atoms; the film is strained by +4.7% and +0.8% in the plane and −1.0% along its normal", "values": {"valence_offset_eV": 0.75, "conduction_offset_eV": -0.51, "work_of_separation_J_per_m2": 0.69, "shortest_distance_across_A": 2.41, "interface_dipole_eV": -0.25, "alignment": "straddling (type I), with the lower conduction edge in GeTe and the higher valence edge in GeTe"}, "standard_errors": {}, "definitions": {"valence_offset_eV": "The film's valence edge less the substrate's.", "conduction_offset_eV": "The film's conduction edge less the substrate's.", "work_of_separation_J_per_m2": "The energy to part the interface into two relaxed slabs, with the film still strained.", "shortest_distance_across_A": "The shortest distance between an atom of the substrate and one of the film.", "interface_dipole_eV": "How far joining raises the film's levels against the substrate's, from where a common vacuum level puts them."}, "search": ["the learned potential PET-MAD, with D3's dispersion, relaxed 32 placings, and has a work of separation of 0.77 J/m² for this one", "ZnGeP₂ ends, before relaxing and in one cell of its face, in ZnGeP₂, ZnGeP₂ at 1.9 Å", "GeTe ends, before relaxing and in one cell of its face, in GeTe, GeTe at 2.1 Å"], "other_endings": [], "bonding": "shortest distance across 2.41 Å (Ge–P, the film's atom first); contacts within 1.17 times their covalent radii and 0.7 Å of both atoms' shortest: Ge–P 3.7 per nm² at 2.41–2.59 Å, Te–P 1.2 per nm² at 2.50 Å, Te–Zn 2.4 per nm² at 2.68–2.71 Å, Ge–Ge 2.4 per nm² at 2.73–2.81 Å", "structure": {"cell_A": [[4.486, 6.237, 0.0], [-8.672, 6.237, 0.0], [0.0, 0.0, 57.6]], "symbols": "P Zn Ge P P Zn Ge P P Zn Ge P P Zn Ge P P Zn Ge P P Zn Ge P P Zn Ge P P Zn Ge P P Zn Ge P P Zn Ge P P Zn Ge P P Zn Ge P P Zn Ge P P Zn Ge P P Zn Ge P P Zn Ge P P Zn Ge P P Zn Ge P P Zn Ge P P Zn Ge P P Zn Ge P P Zn Ge P P Zn Ge P P Zn Ge P Ge Te Ge Te Ge Te Ge Te Ge Te Ge Te Ge Te Ge Te Ge Te Ge Te Ge Te Ge Te Ge Te Ge Te Ge Te Ge Te Ge Te Ge Te Ge Te Ge Te Ge Te Ge Te Ge Te Ge Te Ge Te Ge Te Ge Te Ge Te Ge Te Ge Te Ge Te Ge Te Ge Te", "substrate_atoms": 96, "positions_from_the_learned_potential_A": [[-5.49, 8.64, 6.55], [-1.38, 3.27, 7.25], [-5.65, 6.55, 7.27], [-1.11, 5.59, 6.78], [2.27, 5.44, 8.78], [-6.38, 9.32, 8.68], [4.45, 6.24, 8.77], [0.05, 2.34, 8.83], [-1.04, 5.46, 10.71], [-5.4, 6.23, 10.74], [-1.04, 3.13, 10.73], [-5.34, 8.59, 10.72], [0.05, 2.35, 12.63], [0.0, 0.0, 12.64], [-6.43, 9.36, 12.64], [2.27, 5.44, 12.66], [-5.35, 8.56, 14.55], [-1.05, 3.12, 14.56], [-5.38, 6.24, 14.56], [-1.0, 5.47, 14.58], [2.29, 5.47, 16.47], [-6.43, 9.36, 16.48], [0.0, 0.0, 16.48], [0.03, 2.33, 16.5], [-1.02, 5.44, 18.39], [-5.38, 6.24, 18.4], [-1.05, 3.12, 18.4], [-5.34, 8.59, 18.42], [0.05, 2.35, 20.31], [0.0, 0.0, 20.33], [-6.43, 9.36, 20.33], [2.27, 5.44, 20.34], [-5.35, 8.56, 22.23], [-1.05, 3.12, 22.25], [-5.38, 6.24, 22.25], [-1.0, 5.47, 22.26], [2.3, 5.43, 24.11], [-6.44, 9.32, 24.17], [-4.18, 12.46, 24.18], [0.0, 2.32, 24.2], [-1.02, 5.48, 26.02], [1.17, 6.3, 25.93], [-1.05, 3.15, 26.12], [-5.36, 8.59, 26.12], [0.29, 2.44, 27.95], [-0.09, 0.13, 27.85], [-6.17, 9.51, 28.15], [2.2, 5.62, 27.86], [1.09, 8.64, 6.55], [-3.47, 9.51, 7.25], [0.93, 6.55, 7.27], [-7.69, 5.59, 6.78], [-4.31, 5.44, 8.78], [0.19, 9.32, 8.68], [-2.12, 6.24, 8.77], [-2.05, 8.58, 8.83], [-3.13, 11.7, 10.71], [1.18, 6.23, 10.74], [-3.14, 9.37, 10.73], [-3.25, 2.36, 10.72], [-2.05, 8.59, 12.63], [-2.09, 6.24, 12.64], [0.15, 9.36, 12.64], [-4.31, 5.44, 12.66], [1.22, 8.56, 14.55], [-3.14, 9.36, 14.56], [1.2, 6.24, 14.56], [-7.58, 5.47, 14.58], [-4.29, 5.47, 16.47], [0.15, 9.36, 16.48], [-2.09, 6.24, 16.48], [-2.06, 8.56, 16.5], [-3.11, 11.68, 18.39], [1.2, 6.24, 18.4], [-3.14, 9.36, 18.4], [-3.24, 2.35, 18.42], [-2.05, 8.59, 20.31], [-2.09, 6.24, 20.33], [0.15, 9.36, 20.33], [-4.31, 5.44, 20.34], [1.22, 8.56, 22.23], [-3.14, 9.36, 22.25], [1.2, 6.24, 22.25], [-7.58, 5.47, 22.26], [-4.31, 5.5, 24.18], [-4.34, 3.15, 24.16], [-2.12, 6.24, 24.14], [-2.05, 8.57, 24.18], [-3.09, 11.64, 26.08], [-5.38, 6.22, 26.19], [-3.17, 9.31, 26.09], [-3.29, 2.4, 26.1], [-2.24, 8.51, 28.07], [-2.26, 6.15, 27.87], [0.14, 9.0, 28.21], [-4.35, 5.15, 28.09], [-0.22, 9.16, 50.84], [-0.28, 5.63, 51.05], [-2.35, 5.88, 49.2], [-2.45, 8.8, 49.06], [0.01, 9.16, 46.78], [-0.25, 5.66, 46.86], [-2.14, 5.95, 44.81], [-2.38, 8.81, 44.81], [0.1, 9.07, 42.74], [-0.24, 5.69, 42.74], [-2.14, 5.95, 40.67], [-2.38, 8.81, 40.68], [0.1, 9.07, 38.61], [-0.24, 5.69, 38.61], [-2.14, 5.95, 36.54], [-2.38, 8.81, 36.54], [0.0, 9.16, 34.48], [-0.22, 5.74, 34.42], [-2.33, 6.07, 32.5], [-2.25, 8.86, 32.42], [1.39, 6.98, 29.65], [-0.89, 5.58, 30.09], [-0.32, 2.93, 50.84], [-4.57, 11.87, 51.05], [2.03, 5.88, 49.2], [-2.55, 2.56, 49.06], [-0.09, 2.92, 46.78], [-4.53, 11.9, 46.86], [2.24, 5.95, 44.81], [-2.48, 2.57, 44.81], [0.0, 2.83, 42.74], [-4.52, 11.92, 42.74], [2.24, 5.95, 40.67], [-2.48, 2.57, 40.68], [0.0, 2.83, 38.61], [-4.52, 11.92, 38.61], [2.24, 5.95, 36.54], [-2.48, 2.57, 36.54], [-0.22, 2.95, 34.19], [-4.51, 11.94, 34.45], [2.19, 6.21, 32.23], [-2.58, 2.77, 32.55], [-0.64, 2.83, 30.16], [-4.19, 11.89, 30.46], [-4.61, 9.16, 50.84], [-4.66, 5.63, 51.05], [-6.74, 5.88, 49.2], [1.83, 2.56, 49.06], [-4.37, 9.16, 46.78], [-4.63, 5.66, 46.86], [-6.53, 5.95, 44.81], [-6.76, 8.81, 44.81], [-4.29, 9.07, 42.74], [-4.62, 5.69, 42.74], [-6.53, 5.95, 40.67], [-6.76, 8.81, 40.68], [-4.29, 9.07, 38.61], [-4.62, 5.69, 38.61], [-6.53, 5.95, 36.54], [-6.76, 8.81, 36.54], [-4.23, 9.09, 34.38], [-4.54, 5.7, 34.58], [-6.78, 6.33, 32.2], [1.56, 2.86, 31.91], [-4.03, 8.94, 29.93], [-4.65, 6.05, 30.41]], "relaxed_positions_A": [[-5.49, 8.64, 6.55], [-1.38, 3.27, 7.25], [-5.65, 6.55, 7.27], [-1.11, 5.59, 6.78], [2.27, 5.44, 8.78], [-6.38, 9.32, 8.68], [4.45, 6.24, 8.77], [0.05, 2.34, 8.83], [-1.04, 5.46, 10.71], [-5.4, 6.23, 10.74], [-1.04, 3.13, 10.73], [-5.34, 8.59, 10.72], [0.05, 2.35, 12.63], [0.0, 0.0, 12.64], [-6.43, 9.36, 12.64], [2.27, 5.44, 12.66], [-5.35, 8.56, 14.55], [-1.05, 3.12, 14.56], [-5.38, 6.24, 14.56], [-1.0, 5.47, 14.58], [2.29, 5.47, 16.47], [-6.43, 9.36, 16.48], [0.0, 0.0, 16.48], [0.03, 2.33, 16.5], [-1.02, 5.44, 18.39], [-5.38, 6.24, 18.4], [-1.05, 3.12, 18.4], [-5.34, 8.59, 18.42], [0.05, 2.35, 20.31], [0.0, 0.0, 20.33], [-6.43, 9.36, 20.33], [2.27, 5.44, 20.34], [-5.35, 8.56, 22.23], [-1.05, 3.12, 22.25], [-5.38, 6.24, 22.25], [-1.0, 5.47, 22.26], [2.31, 5.43, 24.12], [-6.43, 9.32, 24.18], [-4.17, 12.46, 24.19], [0.01, 2.32, 24.21], [-1.01, 5.46, 26.04], [1.17, 6.29, 25.94], [-1.05, 3.13, 26.14], [-5.34, 8.6, 26.14], [0.3, 2.43, 27.97], [-0.08, 0.12, 27.85], [-6.15, 9.53, 28.16], [2.2, 5.64, 27.89], [1.09, 8.64, 6.55], [-3.47, 9.51, 7.25], [0.93, 6.55, 7.27], [-7.69, 5.59, 6.78], [-4.31, 5.44, 8.78], [0.19, 9.32, 8.68], [-2.12, 6.24, 8.77], [-2.05, 8.58, 8.83], [-3.13, 11.7, 10.71], [1.18, 6.23, 10.74], [-3.14, 9.37, 10.73], [-3.25, 2.36, 10.72], [-2.05, 8.59, 12.63], [-2.09, 6.24, 12.64], [0.15, 9.36, 12.64], [-4.31, 5.44, 12.66], [1.22, 8.56, 14.55], [-3.14, 9.36, 14.56], [1.2, 6.24, 14.56], [-7.58, 5.47, 14.58], [-4.29, 5.47, 16.47], [0.15, 9.36, 16.48], [-2.09, 6.24, 16.48], [-2.06, 8.56, 16.5], [-3.11, 11.68, 18.39], [1.2, 6.24, 18.4], [-3.14, 9.36, 18.4], [-3.24, 2.35, 18.42], [-2.05, 8.59, 20.31], [-2.09, 6.24, 20.33], [0.15, 9.36, 20.33], [-4.31, 5.44, 20.34], [1.22, 8.56, 22.23], [-3.14, 9.36, 22.25], [1.2, 6.24, 22.25], [-7.58, 5.47, 22.26], [-4.31, 5.49, 24.18], [-4.33, 3.15, 24.16], [-2.11, 6.24, 24.15], [-2.04, 8.57, 24.19], [-3.07, 11.64, 26.09], [-5.36, 6.23, 26.18], [-3.15, 9.31, 26.1], [-3.28, 2.39, 26.11], [-2.22, 8.52, 28.1], [-2.25, 6.17, 27.88], [0.16, 9.03, 28.22], [-4.33, 5.16, 28.1], [-0.3, 9.18, 50.72], [-0.36, 5.65, 50.93], [-2.43, 5.89, 49.08], [-2.53, 8.82, 48.93], [-0.07, 9.18, 46.65], [-0.32, 5.68, 46.74], [-2.22, 5.97, 44.68], [-2.46, 8.82, 44.69], [0.02, 9.09, 42.62], [-0.31, 5.71, 42.62], [-2.22, 5.97, 40.55], [-2.46, 8.82, 40.55], [0.02, 9.09, 38.48], [-0.31, 5.71, 38.48], [-2.22, 5.97, 36.41], [-2.46, 8.82, 36.42], [-0.05, 9.21, 34.43], [-0.28, 5.75, 34.33], [-2.38, 6.06, 32.38], [-2.26, 8.85, 32.34], [1.41, 7.07, 29.66], [-0.84, 5.58, 30.07], [-0.4, 2.94, 50.72], [-4.64, 11.89, 50.93], [1.95, 5.89, 49.08], [-2.63, 2.58, 48.93], [-0.17, 2.94, 46.65], [-4.61, 11.92, 46.74], [2.17, 5.97, 44.68], [-2.56, 2.59, 44.69], [-0.08, 2.85, 42.62], [-4.6, 11.94, 42.62], [2.17, 5.97, 40.55], [-2.56, 2.59, 40.55], [-0.08, 2.85, 38.48], [-4.6, 11.94, 38.48], [2.17, 5.97, 36.41], [-2.56, 2.59, 36.42], [-0.28, 2.97, 34.15], [-4.54, 11.96, 34.36], [2.19, 6.19, 32.14], [-2.67, 2.75, 32.49], [-0.71, 2.84, 30.14], [-4.16, 11.81, 30.45], [-4.68, 9.18, 50.72], [-4.74, 5.65, 50.93], [-6.82, 5.89, 49.08], [1.76, 2.58, 48.93], [-4.45, 9.18, 46.65], [-4.71, 5.68, 46.74], [-6.61, 5.97, 44.68], [-6.84, 8.82, 44.69], [-4.36, 9.09, 42.62], [-4.7, 5.71, 42.62], [-6.61, 5.97, 40.55], [-6.84, 8.82, 40.55], [-4.36, 9.09, 38.48], [-4.7, 5.71, 38.48], [-6.61, 5.97, 36.41], [-6.84, 8.82, 36.42], [-4.29, 9.12, 34.29], [-4.61, 5.73, 34.5], [-6.82, 6.31, 32.25], [1.46, 2.83, 31.89], [-4.02, 8.98, 29.9], [-4.71, 6.1, 30.39]], "largest_force_eV_per_A": 0.045}, "notes_on_the_results": {"warnings": ["The joined cell has next to no gap in r²SCAN, so the offsets depend on how the states there are filled.", "The joined cell has rearranged, moving an atom of Ge in GeTe by 2.5 Å, and another search could end elsewhere.", "The comparison with measurements had no search of the whole zone, and took every spin–orbit shift from r²SCAN, so it doesn't test how the edges of GeTe are found here."]}, "run_times": ["structure search with the learned potential PET-MAD and D3 (162 atoms): 219 s on 16 vCPUs (Intel Xeon).", "r²SCAN+rVV10 potentials and edges of a bulk crystal in our DFT code, 2 runs (2 to 8 atoms): 5 to 11 s each on 16 vCPUs (AMD EPYC).", "HSE06 band edges of a bulk crystal in our DFT code, 2 runs (2 to 8 atoms): 11 to 21 s each on 16 vCPUs (AMD EPYC).", "r²SCAN+rVV10 relaxation of a slab in our DFT code, 3 runs (66 to 162 atoms): 49 to 319 s each on 16 vCPUs (AMD EPYC).", "r²SCAN+rVV10 single point of a slab in our DFT code, 3 runs (66 to 162 atoms): 43 to 185 s each on 16 vCPUs (AMD EPYC).", "HSE06 band edges of ZnGeP₂, at listed points and over the zone, in our DFT code (8 atoms): 14 s on 16 vCPUs (AMD EPYC).", "HSE06 band edges of GeTe, at listed points and over the zone, in our DFT code (2 atoms): 11 s on 16 vCPUs (AMD EPYC).", "HSE06 band edges of GeTe over the zone, without and with spin–orbit coupling, each started from r²SCAN, in our DFT code (2 atoms): 110 s on 16 vCPUs (Intel Xeon)."]}